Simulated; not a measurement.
{"material": "P6₃/mmc Tl(10-10) on P-4m2 Si₃Ge(210) [diamond structure (310)]", "family": "metals on semiconductors and insulators", "design": {"substrate": "Si3Ge", "film": "Tl", "fit": 1}, "method": "One abrupt interface between two stoichiometric slabs in vacuum, at 0 K, with the film strained to the substrate. Indices are on the axes of each space group's standard setting. Each crystal was relaxed beforehand in r²SCAN+rVV10 in VASP. The learned potential PET-MAD ranked its faces and endings, and with D3 chose the arrangement, and but for magnetic metals and some other magnets set the film's thinning and inner displacements and each slab's far face, which DFT holds as they are. r²SCAN+rVV10 in our DFT code (PAW, 480 eV, dipole correction) relaxed up to 6 Å on each side of the interface, and the same atoms of each slab alone, for up to three pairs of endings. The values are those of the pair with the highest work of separation less the cost of its two cuts, which is the potential's less what the bare slabs gain in DFT. Band edges are those of the unstrained bulk crystals in HSE06, plus any spin–orbit shift from r²SCAN in VASP, lined up by the atoms' potentials in each slab's middle, and followed to the interface along any field there.", "check_against_measurements": {"summary": "The barriers were compared with published measurements on 249 pairs, whatever face was measured and with a pair's two barriers related by its measured gap, and were 0.45 eV off for electrons and 0.53 for holes (root mean square), with the largest misses on wide gaps. Their differences between two substrates under one metal beat predicting none, though for electrons only narrowly without the gaps of over 5 eV, but those between two metals on one substrate didn't: they were 0.44 eV off against 0.38, though 70% of those measured at 0.2 eV or more had the right sign. The works were compared with those of 62 pairs, mostly from liquid drops on ceramics or glass and then raised by 28% (the median by which the solid metals' calculated surface energies exceed their liquids' measured surface tensions), and were 0.76 J/m² too high on average, most of all on nitrides, SiC and diamond, and their differences were worse than predicting none (1.04 against 0.54 J/m²). The dipole is unchecked. Where two metals' barriers were calculated to differ by 0.65 eV or more, the measured difference was typically a third of that, so a ranking of metals is the calculation's, and may not hold in real contacts. The 25 electron barriers that were calculated at 0.6 eV or less, with 1.5 eV or more for holes, were 0.5 eV too low on average. About a fifth of the library was added after this comparison: most of its magnets, ordered alloys and semimetals, every crystal of over 24 atoms, and those with Pr, Nd or a noble gas. Eleven electron barriers with those metals, seven of them Cr's, were then 0.77 eV off, or 0.43 without Cr on BN, which was 2.2 eV too low. Three more were stopped unfinished.", "properties": {"electron barrier": {"bar": "missed, with an error in a change of substrate of 0.63 eV, against a bar of 0.40 and 1.31 for predicting no change", "least_change_taken_as_resolved": "0.65 eV"}, "hole barrier": {"bar": "missed, with an error in a change of substrate of 0.80 eV, against a bar of 0.40 and 1.71 for predicting no change", "least_change_taken_as_resolved": "0.8 eV"}}, "failed": {"a barrier's change between two metals on one substrate": "an error of 0.44 eV, against a bar of 0.40 and 0.38 for predicting no change", "work of separation": "an error in a change of 1.04 J/m², against a bar of 0.45 and 0.54 for predicting no change"}}, "known_limit": "Against measurements of liquid metals on crystals with a gap, this method's works of separation did worse than predicting no change. They are those of ideal, clean faces, and can be many times the measured ones, above all on diamond, SiC and nitrides.", "warnings": ["Under this face, Si₃Ge's ordered cell has planes with unlike shares of Si and Ge, where a random alloy's are alike. So its bare levels and the values belong to this ordering and ending, and needn't be the alloy's.", "Si₃Ge is a small ordered cell, which stands for a crystal whose mixed atoms are usually disordered. Its gap and band edges may differ from a random one's by a few tenths of an eV.", "Nothing tests how far the two crystals would react in time, or whether this interface could be grown. Other faces, endings or oxygen contents can give very different values."], "caution": "Some of these results are doubtful; see the notes after them.", "substrate": {"formula": "Si3Ge", "space_group": "P-4m2", "lattice_lengths_A": [3.868, 3.868, 5.496], "face": "(210)", "cells_in_the_ending": 1, "outer_planes_before_relaxing": "Si, SiGe at 0.9 Å, Si₂ at 1.7 Å, SiGe at 2.6 Å (the cut goes through a plane of Si₂, and leaves it partly filled, with Si)", "on_the_relaxed_bare_face": "each element's outermost atom lies at a depth of 0.0 Å for Ge and 0.2 Å for Si", "hse06_gap_eV": 0.82, "r2scan_rvv10_gap_without_spin_orbit_coupling_eV": 0.47, "spin_orbit_coupling_included": true, "bare_ionisation_energy_eV": 5.07, "bare_electron_affinity_eV": 4.24}, "film": {"formula": "Tl", "space_group": "P6_3/mmc", "lattice_lengths_A": [3.499, 3.499, 5.533], "face": "(10-10)", "cells_in_the_ending": 1, "outer_planes_before_relaxing": "Tl, Tl at 1.0 Å", "note": "The lattice lengths are the unstrained crystal's, and the bare levels the strained film's.", "bare_work_function_eV": 3.59}, "fit": "5 cells of Tl(10-10) on 2 of Si₃Ge(210), with [0001] along [001], in 95.1 Å² and 156 atoms; the film is strained by −0.7% and −1.1% in the plane and +1.6% along its normal", "values": {"electron_barrier_eV": 0.59, "hole_barrier_eV": 0.24, "work_of_separation_J_per_m2": 1.36, "shortest_distance_across_A": 2.78, "interface_dipole_eV": -1.24}, "standard_errors": {}, "definitions": {"electron_barrier_eV": "The substrate's conduction edge less the Fermi level.", "hole_barrier_eV": "The Fermi level less the substrate's valence edge.", "work_of_separation_J_per_m2": "The energy to part the interface into two relaxed slabs, with the film still strained.", "shortest_distance_across_A": "The shortest distance between an atom of the substrate and one of the film.", "interface_dipole_eV": "How far joining raises the film's levels against the substrate's, from where a common vacuum level puts them."}, "search": ["the learned potential PET-MAD, with D3's dispersion, relaxed 32 placings, and has a work of separation of 1.31 J/m² for this one", "Si₃Ge ends, before relaxing and in one cell of its face, in Si, SiGe at 0.9 Å, Si₂ at 1.7 Å, SiGe at 2.6 Å (the cut goes through a plane of Si₂, and leaves it partly filled, with Si)", "Tl ends, before relaxing and in one cell of its face, in Tl, Tl at 1.0 Å", "Si₃Ge's indices are on its ordered cell's axes, and its (210) is the (310) face of its parent diamond structure", "the far face of Si₃Ge, away from the interface, is capped with hydrogen, which the count of atoms includes"], "other_endings": [], "bonding": "shortest distance across 2.78 Å (Tl–Si, the film's atom first); contacts within 1.17 times their covalent radii and 0.7 Å of both atoms' shortest: Tl–Si 7.4 per nm² at 2.78–2.98 Å, Tl–Ge 2.1 per nm² at 2.97–3.08 Å", "structure": {"cell_A": [[5.496, 0.0, 0.0], [0.0, 17.299, 0.0], [0.0, 0.0, 50.4]], "symbols": "Si Ge Si Si Si Ge Si Si Si Ge Si Si Si Ge Si Si Si Ge Si Si Si Ge Si Si Si Ge Si Si Si Ge Si Si Si Ge Si Si Si Ge Si Si Si Ge Si Si Si Ge Si Si Si Ge Si Si H H H H H H Si Ge Si Si Si Ge Si Si Si Ge Si Si Si Ge Si Si Si Ge Si Si Si Ge Si Si Si Ge Si Si Si Ge Si Si Si Ge Si Si Si Ge Si Si Si Ge Si Si Si Ge Si Si Si Ge Si Si H H H H H H Tl Tl Tl Tl Tl Tl Tl Tl Tl Tl Tl Tl Tl Tl Tl Tl Tl Tl Tl Tl Tl Tl Tl Tl Tl Tl Tl Tl Tl Tl Tl Tl Tl Tl Tl Tl Tl Tl Tl Tl", "substrate_atoms": 116, "positions_from_the_learned_potential_A": [[2.99, 4.6, 8.76], [0.11, 1.83, 9.61], [1.39, 6.06, 9.65], [2.69, 7.75, 10.58], [4.09, 3.45, 10.49], [5.5, 5.16, 11.37], [1.4, 0.88, 11.37], [2.75, 2.6, 12.23], [4.1, 6.9, 12.25], [5.49, 0.0, 13.1], [1.41, 4.33, 13.1], [2.75, 6.05, 13.97], [4.08, 1.73, 13.96], [0.0, 3.46, 14.83], [1.4, 7.78, 14.83], [2.75, 0.86, 15.69], [4.09, 5.19, 15.69], [0.0, 6.92, 16.56], [1.4, 2.59, 16.56], [2.75, 4.32, 17.42], [4.09, 0.0, 17.42], [0.0, 1.73, 18.29], [1.4, 6.05, 18.29], [2.75, 7.78, 19.15], [4.09, 3.46, 19.15], [0.0, 5.19, 20.02], [1.4, 0.86, 20.02], [2.75, 2.59, 20.88], [4.09, 6.92, 20.88], [0.0, 0.0, 21.75], [1.4, 4.32, 21.75], [2.75, 6.05, 22.61], [4.09, 1.73, 22.61], [0.0, 3.46, 23.48], [1.4, 7.78, 23.48], [2.75, 0.86, 24.34], [4.09, 5.19, 24.34], [0.0, 6.92, 25.21], [1.4, 2.59, 25.21], [2.72, 4.34, 26.03], [4.11, 0.01, 26.06], [0.01, 1.75, 26.96], [1.4, 6.04, 26.98], [2.8, 7.74, 27.82], [4.06, 3.52, 27.75], [5.45, 5.21, 28.73], [1.49, 0.8, 28.63], [2.77, 2.58, 29.46], [4.01, 6.92, 29.69], [0.16, 17.28, 30.44], [0.94, 3.78, 30.42], [4.65, 2.16, 30.88], [4.03, 5.46, 8.12], [2.48, 3.71, 7.69], [4.93, 0.76, 8.77], [1.05, 2.55, 8.66], [0.54, 6.64, 8.58], [3.54, 8.23, 9.46], [2.99, 13.25, 8.76], [0.11, 10.48, 9.61], [1.39, 14.71, 9.65], [2.69, 16.4, 10.58], [4.09, 12.1, 10.49], [5.5, 13.81, 11.37], [1.4, 9.53, 11.37], [2.75, 11.25, 12.23], [4.1, 15.55, 12.25], [5.49, 8.65, 13.1], [1.41, 12.98, 13.1], [2.75, 14.7, 13.97], [4.08, 10.38, 13.96], [0.0, 12.11, 14.83], [1.4, 16.43, 14.83], [2.75, 9.51, 15.69], [4.09, 13.84, 15.69], [0.0, 15.57, 16.56], [1.4, 11.24, 16.56], [2.75, 12.97, 17.42], [4.09, 8.65, 17.42], [0.0, 10.38, 18.29], [1.4, 14.7, 18.29], [2.75, 16.43, 19.15], [4.09, 12.11, 19.15], [0.0, 13.84, 20.02], [1.4, 9.51, 20.02], [2.75, 11.24, 20.88], [4.09, 15.57, 20.88], [0.0, 8.65, 21.75], [1.4, 12.97, 21.75], [2.75, 14.7, 22.61], [4.09, 10.38, 22.61], [0.0, 12.11, 23.48], [1.4, 16.43, 23.48], [2.75, 9.51, 24.34], [4.09, 13.84, 24.34], [0.0, 15.57, 25.21], [1.4, 11.24, 25.21], [2.71, 12.99, 26.03], [4.1, 8.65, 26.08], [0.0, 10.39, 26.97], [1.39, 14.69, 26.98], [2.8, 16.39, 27.77], [4.03, 12.17, 27.77], [5.42, 13.87, 28.74], [1.46, 9.45, 28.66], [2.71, 11.26, 29.49], [4.07, 15.66, 29.6], [0.07, 8.64, 30.46], [0.88, 12.48, 30.47], [4.62, 10.86, 30.9], [4.03, 14.11, 8.12], [2.48, 12.36, 7.69], [4.93, 9.41, 8.77], [1.05, 11.2, 8.66], [0.54, 15.29, 8.58], [3.54, 16.88, 9.46], [5.28, 8.87, 42.71], [2.53, 7.13, 41.68], [5.28, 10.61, 39.65], [2.53, 8.87, 38.61], [5.32, 8.84, 36.7], [2.62, 7.25, 35.35], [5.33, 10.14, 33.69], [2.52, 8.61, 32.16], [5.28, 12.33, 42.71], [2.53, 10.59, 41.68], [5.28, 14.07, 39.65], [2.53, 12.33, 38.61], [5.31, 12.52, 36.5], [2.6, 10.68, 35.76], [5.31, 13.74, 33.07], [2.6, 11.98, 32.82], [5.28, 15.79, 42.71], [2.53, 14.05, 41.68], [5.28, 0.23, 39.65], [2.53, 15.79, 38.61], [5.25, 15.86, 36.71], [2.51, 14.38, 35.24], [5.15, 17.06, 33.51], [2.3, 15.39, 31.73], [5.28, 1.95, 42.71], [2.53, 0.21, 41.68], [5.28, 3.69, 39.65], [2.53, 1.95, 38.61], [5.23, 2.09, 36.6], [2.45, 0.37, 35.69], [5.24, 3.47, 33.4], [2.39, 1.55, 32.66], [5.28, 5.41, 42.71], [2.53, 3.67, 41.68], [5.28, 7.15, 39.65], [2.53, 5.41, 38.61], [5.29, 5.49, 36.67], [2.49, 3.89, 35.32], [5.4, 6.76, 33.3], [2.78, 5.34, 31.88]], "relaxed_positions_A": [[2.99, 4.6, 8.76], [0.11, 1.83, 9.61], [1.39, 6.06, 9.65], [2.69, 7.75, 10.58], [4.09, 3.45, 10.49], [5.5, 5.16, 11.37], [1.4, 0.88, 11.37], [2.75, 2.6, 12.23], [4.1, 6.9, 12.25], [5.49, 0.0, 13.1], [1.41, 4.33, 13.1], [2.75, 6.05, 13.97], [4.08, 1.73, 13.96], [0.0, 3.46, 14.83], [1.4, 7.78, 14.83], [2.75, 0.86, 15.69], [4.09, 5.19, 15.69], [0.0, 6.92, 16.56], [1.4, 2.59, 16.56], [2.75, 4.32, 17.42], [4.09, 0.0, 17.42], [0.0, 1.73, 18.29], [1.4, 6.05, 18.29], [2.75, 7.78, 19.15], [4.09, 3.46, 19.15], [0.0, 5.19, 20.02], [1.4, 0.86, 20.02], [2.75, 2.59, 20.88], [4.09, 6.92, 20.88], [0.0, 0.0, 21.75], [1.4, 4.32, 21.75], [2.75, 6.05, 22.61], [4.09, 1.73, 22.61], [0.0, 3.46, 23.48], [1.4, 7.78, 23.48], [2.75, 0.86, 24.34], [4.09, 5.19, 24.34], [0.0, 6.92, 25.21], [1.4, 2.59, 25.21], [2.71, 4.35, 26.04], [4.13, 0.03, 26.06], [0.01, 1.76, 26.98], [1.4, 6.06, 26.99], [2.81, 7.75, 27.83], [4.07, 3.55, 27.75], [5.45, 5.24, 28.75], [1.5, 0.81, 28.62], [2.78, 2.59, 29.46], [4.02, 6.95, 29.71], [0.19, 17.24, 30.44], [0.95, 3.78, 30.41], [4.7, 2.13, 30.83], [4.03, 5.46, 8.12], [2.48, 3.71, 7.69], [4.93, 0.76, 8.77], [1.05, 2.55, 8.66], [0.54, 6.64, 8.58], [3.54, 8.23, 9.46], [2.99, 13.25, 8.76], [0.11, 10.48, 9.61], [1.39, 14.71, 9.65], [2.69, 16.4, 10.58], [4.09, 12.1, 10.49], [5.5, 13.81, 11.37], [1.4, 9.53, 11.37], [2.75, 11.25, 12.23], [4.1, 15.55, 12.25], [5.49, 8.65, 13.1], [1.41, 12.98, 13.1], [2.75, 14.7, 13.97], [4.08, 10.38, 13.96], [0.0, 12.11, 14.83], [1.4, 16.43, 14.83], [2.75, 9.51, 15.69], [4.09, 13.84, 15.69], [0.0, 15.57, 16.56], [1.4, 11.24, 16.56], [2.75, 12.97, 17.42], [4.09, 8.65, 17.42], [0.0, 10.38, 18.29], [1.4, 14.7, 18.29], [2.75, 16.43, 19.15], [4.09, 12.11, 19.15], [0.0, 13.84, 20.02], [1.4, 9.51, 20.02], [2.75, 11.24, 20.88], [4.09, 15.57, 20.88], [0.0, 8.65, 21.75], [1.4, 12.97, 21.75], [2.75, 14.7, 22.61], [4.09, 10.38, 22.61], [0.0, 12.11, 23.48], [1.4, 16.43, 23.48], [2.75, 9.51, 24.34], [4.09, 13.84, 24.34], [0.0, 15.57, 25.21], [1.4, 11.24, 25.21], [2.71, 12.99, 26.03], [4.11, 8.66, 26.09], [0.01, 10.4, 26.98], [1.4, 14.7, 26.96], [2.81, 16.41, 27.76], [4.05, 12.18, 27.75], [5.43, 13.89, 28.7], [1.46, 9.47, 28.67], [2.73, 11.29, 29.48], [4.07, 15.65, 29.59], [0.09, 8.67, 30.5], [0.92, 12.54, 30.44], [4.66, 10.91, 30.86], [4.03, 14.11, 8.12], [2.48, 12.36, 7.69], [4.93, 9.41, 8.77], [1.05, 11.2, 8.66], [0.54, 15.29, 8.58], [3.54, 16.88, 9.46], [5.35, 8.79, 42.62], [2.6, 7.06, 41.59], [5.35, 10.53, 39.56], [2.6, 8.79, 38.52], [5.41, 8.7, 36.54], [2.68, 7.12, 35.28], [5.37, 10.22, 33.65], [2.52, 8.62, 32.2], [5.35, 12.25, 42.62], [2.6, 10.52, 41.59], [5.35, 13.99, 39.56], [2.6, 12.25, 38.52], [5.35, 12.36, 36.45], [2.64, 10.53, 35.68], [5.33, 13.8, 33.05], [2.61, 11.96, 32.78], [5.35, 15.71, 42.62], [2.6, 13.98, 41.59], [5.35, 0.15, 39.56], [2.6, 15.71, 38.52], [5.31, 15.71, 36.58], [2.57, 14.15, 35.27], [5.28, 17.15, 33.48], [2.35, 15.38, 31.75], [5.35, 1.87, 42.62], [2.6, 0.14, 41.59], [5.35, 3.61, 39.56], [2.6, 1.87, 38.52], [5.29, 1.93, 36.48], [2.53, 0.19, 35.58], [5.3, 3.63, 33.34], [2.49, 1.62, 32.68], [5.35, 5.33, 42.62], [2.6, 3.6, 41.59], [5.35, 7.07, 39.56], [2.6, 5.33, 38.52], [5.33, 5.33, 36.51], [2.54, 3.76, 35.33], [5.42, 6.87, 33.32], [2.8, 5.38, 31.89]], "largest_force_eV_per_A": 0.039}, "notes_on_the_results": {"warnings": ["Alone, the slab of Si₃Ge has states deep in its gap, as a face that isn't fully reconstructed does. Its bare levels, the dipole and the work may therefore be far from a real surface's, and so may the line-up where the crystals hardly bond."]}, "run_times": ["structure search with the learned potential PET-MAD and D3 (156 atoms): 476 s on 16 vCPUs (AMD EPYC).", "r²SCAN+rVV10 potentials and edges of a bulk crystal in our DFT code (4 atoms): 4 s on 16 vCPUs (AMD EPYC).", "HSE06 band edges of a bulk crystal in our DFT code (4 atoms): 7 s on 16 vCPUs (AMD EPYC).", "r²SCAN+rVV10 relaxation of a slab in our DFT code, 3 runs (40 to 156 atoms): 48 to 750 s each on 16 vCPUs (AMD EPYC, Intel Xeon).", "r²SCAN+rVV10 single point of a slab in our DFT code, 3 runs (40 to 156 atoms): 34 to 180 s each on 16 vCPUs (AMD EPYC, Intel Xeon)."]}